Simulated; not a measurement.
{"formula": "FrLa(SeO3)2", "space_group": "C2/c", "property": "orbital make-up of the electronic states", "method": {"name": "r²SCAN, with Löwdin's projections of the states", "program": "our DFT code", "known_error": "In our tests on 61 crystals, our DFT code and VASP agreed within 0.05 eV on a centre and 1 point on a share nine times in ten, but another choice of orbitals often changes a share by 10 to 60% of itself, and typically moves a centre by 0.1 eV, or by 0.3 for an early metal's d and 0.7 for a metal's p."}, "notes": ["Our DFT code projects the states on free atoms' orbitals, made orthogonal by Löwdin's method, and our own script averages over energy, so counts and shares are approximate.", "A shell's centre is the mean energy of the middle 80% of its filled states, over all its element's atoms, and its marks are the means around their 10% and 90% points. Its count includes its share of the bonds, so a formally empty shell has one too.", "What a shell has below the lowest energy that is counted, as in the 2s bands of N, O and F, is left out, so its count can be short.", "Energies are from the valence-band top, and states are counted down to −12 eV. A shell may have gaps between its marks, so its centre is a mean and needn't be a level. Weight in a distant band can pull a mark far out, and the centre too.", "The shares of the highest filled and the lowest empty state are means over any states that are degenerate with them. Those within 0.3 eV can differ, since a flatter band nearby can outweigh that state.", "The rest of the states lies in shells that aren't named, such as most elements' outer s, or in no orbital, as between the atoms. Most metals' empty p shells aren't projected on, so their neighbours' counts and shares take in part of that weight.", "The d shell of La is wide enough to take in part of the neighbours' states, so its weight in the filled states can be too high.", "The f shell of La is empty in the free atom, so its count is mixed in from other states, and its weight in the filled states depends much on the projection.", "r²SCAN puts the empty f levels of La too low, so their share of the lowest empty states can be too high.", "These states are calculated without spin–orbit coupling, which would split Se 4p.", "The remaining notes are on the crystal's structure and ground state.", "Nearly all the compounds of Fr from which the hull is built are copies of like elements' compounds, so a missing competing phase is likelier than usual.", "The gap in r²SCAN is typically 20 to 30% too narrow, by our tests."], "values": {"filled_shells": {"La 5d": {"electrons_per_atom": 1.1, "centre_eV": -3.07, "lower_mark_eV": -6.3, "upper_mark_eV": -1.0}, "La 4f": {"electrons_per_atom": 0.2, "centre_eV": -1.92, "lower_mark_eV": -5.2, "upper_mark_eV": -0.6}, "Se 4p": {"electrons_per_atom": 2.1, "centre_eV": -4.62, "lower_mark_eV": -6.3, "upper_mark_eV": -1.2}, "O 2p": {"electrons_per_atom": 4.8, "centre_eV": -2.29, "lower_mark_eV": -5.4, "upper_mark_eV": -0.6}}, "shares_within_0.3_eV_of_the_valence_band_top_percent": {"O 2p": 72, "Se 4p": 11, "La 5d": 1, "La 4f": 1, "the rest": 15}, "shares_within_0.3_eV_of_the_conduction_band_bottom_percent": {"Se 4p": 34, "La 4f": 24, "O 2p": 16, "La 5d": 10, "the rest": 17}, "shares_of_the_highest_filled_state_percent": {"O 2p": 72, "Se 4p": 12, "the rest": 16}, "shares_of_the_lowest_empty_state_percent": {"Se 4p": 34, "La 5d": 16, "O 2p": 15, "La 4f": 14, "the rest": 20}}, "structure": {"cell": {"a": 9.138, "b": 10.927, "c": 8.118, "beta": 109.86}, "sites": [["Fr", "4e", 0, 0.1651, 0.25], ["La", "4e", 0, 0.5612, 0.25], ["Se", "8f", 0.2078, 0.1175, 0.8021], ["O", "8f", 0.0981, 0.3926, 0.0665], ["O", "8f", 0.1771, 0.267, 0.7482], ["O", "8f", 0.2329, 0.0496, 0.626]], "relaxed_in": "r²SCAN", "starting_structure": "a guess, made by putting other elements into another crystal's structure, with its cell estimated from like compounds, by learned potentials and a fit to DFT's volumes"}, "ground_state": {"method": "r²SCAN", "program": "our DFT code", "energy_above_hull_meV_per_atom": 2, "magnetic_order": "none"}, "run_times": {"this_property": ["Our DFT code, r²SCAN single point with density of states (20 atoms, 4×4×4 k-mesh, 8×8×8 k-mesh for the density of states): 1.7 min on 16 vCPUs (Intel Xeon)."]}}